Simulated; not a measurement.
{"formula": "Y4InSi3", "space_group": "Pmm2", "property": "orbital make-up of the electronic states", "method": {"name": "r²SCAN, with Löwdin's projections of the states", "program": "our DFT code", "known_error": "In our tests on 61 crystals, our DFT code and VASP agreed within 0.05 eV on a centre and 1 point on a share nine times in ten, but another choice of orbitals often changes a share by 10 to 60% of itself, and typically moves a centre by 0.1 eV, or by 0.3 for an early metal's d and 0.7 for a metal's p."}, "notes": ["Our DFT code projects the states on free atoms' orbitals, made orthogonal by Löwdin's method, and our own script averages over energy, so counts and shares are approximate.", "A shell's centre is the mean energy of the middle 80% of its filled states, over all its element's atoms, and its marks are the means around their 10% and 90% points. Its count includes its share of the bonds, so a formally empty shell has one too.", "Energies are from the Fermi level, and states are counted down to −17 eV. A shell may have gaps between its marks, so its centre is a mean and needn't be a level. Weight in a distant band can pull a mark far out, and the centre too.", "Densities of states are of both spins, and are converged to about 5%, except beside narrow peaks and in dips. Those at the Fermi level are averaged over about 0.1 eV, so beside a steep edge they take in its tail.", "The rest of the states lies in shells that aren't named, such as most elements' outer s, or in no orbital, as between the atoms. Most metals' empty p shells aren't projected on, so their neighbours' counts and shares take in part of that weight.", "The d shell of Y is wide enough to take in part of the neighbours' states, so its weight in the filled states and at the Fermi level can be too high.", "These states are calculated without spin–orbit coupling, which would split In 5p."], "values": {"filled_shells": {"Y 4d": {"electrons_per_atom": 2.1, "centre_eV": -1.93, "lower_mark_eV": -6.3, "upper_mark_eV": -0.3}, "In 5s": {"electrons_per_atom": 1.1, "centre_eV": -5.97, "lower_mark_eV": -8.9, "upper_mark_eV": -2.8}, "In 5p": {"electrons_per_atom": 2.3, "centre_eV": -2.31, "lower_mark_eV": -6.8, "upper_mark_eV": -0.6}, "Si 3p": {"electrons_per_atom": 3.0, "centre_eV": -2.78, "lower_mark_eV": -5.9, "upper_mark_eV": -1.2}}, "states_at_the_fermi_level_per_eV_per_atom": 0.53, "mean_states_per_eV_per_atom_in_ranges_from_the_fermi_level": {"−1.5 to 0 eV": 0.52, "−0.3 to 0 eV": 0.55, "0 to 0.3 eV": 0.53, "0 to 1.5 eV": 0.49}, "shares_at_the_fermi_level_percent": {"Y 4d": 76, "Si 3p": 11, "In 5p": 7, "the rest": 6}, "states_at_the_fermi_level_per_eV_per_atom_of_its_element": {"Y 4d": 0.8, "In 5s": 0.01, "In 5p": 0.28, "Si 3p": 0.15}}, "structure": {"cell": {"a": 3.96, "b": 4.357, "c": 10.834}, "sites": [["Y", "1a", 0, 0, 0], ["Y", "1b", 0, 0.5, 0.4843], ["Y", "1c", 0.5, 0, 0.2687], ["Y", "1d", 0.5, 0.5, 0.7794], ["In", "1a", 0, 0, 0.7077], ["Si", "1b", 0, 0.5, 0.2075], ["Si", "1c", 0.5, 0, 0.5413], ["Si", "1d", 0.5, 0.5, 0.059]], "relaxed_in": "r²SCAN", "starting_structure": "a guess, made by putting other elements into a structure that a learned potential had relaxed, and scaling its cell"}, "ground_state": {"method": "r²SCAN", "program": "our DFT code", "energy_above_hull_meV_per_atom": 44, "magnetic_order": "none"}, "notes_on_the_results": {"notes": ["Within 1.5 eV of the Fermi level the density of states, per eV and atom and averaged over about 0.1 eV, is highest (0.70) at −0.50 eV. Within 1.5 eV of the Fermi level it is lowest (0.35) at −1.05 eV."]}, "run_times": {"this_property": ["Our DFT code, r²SCAN single point with density of states (8 atoms, 288 k-points, 1,530-point k-mesh for the density of states): 33 s on 16 vCPUs (Intel Xeon)."]}}